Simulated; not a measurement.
{"formula": "LaBS3", "space_group": "Pna2_1", "property": "spontaneous polarisation and its reversal", "method": {"name": "r²SCAN, by the Berry phase along a path from a relaxed non-polar structure, at 0 K", "program": "The DFT code, with our own scripts for that structure, the path, the branch and the barrier", "known_error": "The error of these figures isn't known, since our tests against measurement counted no such run."}, "notes": ["Of six far references that were found, DFT was given only the two that a learned potential, PET-OMat, chose after relaxing each itself. No value here is the potential's.", "References were sought only in the crystal's primitive cell. An antipolar order that needs a larger cell wasn't tried, and could lie far lower, even below the crystal.", "The search can miss a real ferroelectric, as in our tests it did NaNO₂, which reverses by turning its groups.", "The remaining notes are on the crystal's structure and ground state.", "The gap in r²SCAN is typically 20 to 30% too narrow, by our tests."], "caution": "Some of these results are doubtful; see the notes after them.", "values": {"spontaneous_polarisation_μC_per_cm2": null, "switching_barrier_upper_bound_meV_per_atom": null, "polar_well_depth_upper_bound_meV_per_atom": null, "ideal_switching_field_upper_bound_MV_per_cm": null}, "structure": {"cell": {"a": 7.805, "b": 6.04, "c": 9.033}, "sites": [["La", "4a", 0.1138, 0.0738, 0], ["B", "4a", 0.1479, 0.5939, 0.1719], ["S", "4a", 0.0052, 0.5896, 0.0149], ["S", "4a", 0.1719, 0.8347, 0.2917], ["S", "4a", 0.2034, 0.8659, 0.7037]], "relaxed_in": "r²SCAN", "starting_structure": "a guess, made by putting other elements into another crystal's structure, and relaxing or resizing it with learned potentials"}, "ground_state": {"method": "r²SCAN", "program": "dft", "energy_above_hull_meV_per_atom": 0, "magnetic_order": "none"}, "notes_on_the_results": {"notes": ["This run failed a check, so its figures are only in these notes, as calculated, and aren't given as values. The route that was found is so long and so high that it says little of the crystal's own polarisation.", "The polarisation came out as 36.9 μC/cm², along −c. The polarisation is the change from the reference, a non-polar structure halfway to the reversed crystal, on the one branch that the Berry phase follows over 11 points of a path from there to the crystal, which are interpolated and not relaxed. It is the charge that this route carries, and one that moves other atoms, or turns whole molecules, can give another size or the opposite sign.", "Relaxed with its symmetry held, the reference has space group Pnna, and came out 413 meV per atom above the crystal.", "With its own axes and origin, it has a = 6.854 Å, b = 7.906 Å and c = 7.05 Å, with La at 4c (0.25, 0, 0.2174), B at 4d (0.6325, 0.25, 0.25), S at 4c (0.25, 0, 0.8101) and S at 8e (0.0016, 0.7203, 0.0269).", "From the reference to the crystal, the crystal's sites move along the polarisation by La +0.03, B +0.74, S1 −0.10, S2 −0.08 and S3 +0.18 Å, measured from the mean of the S atoms. The largest shift in any direction is 1.10 Å, of La.", "Barrier to reversal: 413 meV per atom, since the reference is the top of the path. Another route could be easier.", "No switching field is given, since the polarisation, as interpolated over 8 even steps, grows only slowly along part of the path, or falls there.", "The path has a gap at every point that was calculated, and the reference's is 0.54 eV.", "Another reference, in space group C222_1, lies 294 meV per atom above the crystal, so the polar well is at most that deep. Its unrelaxed path's barrier is 786 meV per atom. It gives the same polarisation.", "The search found only far references, which take a large shear, or a shift of over 1.2 Å for some atom or 0.56 Å as a root mean square. A real crystal may well not switch by so long a route.", "A path with a barrier of over 300 meV per atom doesn't show that a field could reverse the crystal."]}, "run_times": {"this_property": ["The learned potential PET-OMat, screening of polarisation-switching paths (20 atoms, 6 paths): 22 s on 4 vCPUs (Intel Xeon).", "r²SCAN relaxation, 4 runs (20 atoms): from 6 s (54 k-points, 2 steps) to 26 s (32 k-points, 12 steps) on 16 vCPUs, summing to 55 s.", "r²SCAN single point (20 atoms, 96 k-points): 37 s on 4 vCPUs (Intel Xeon).", "r²SCAN single point (20 atoms, 96 k-points): 9 s on 16 vCPUs (AMD EPYC).", "r²SCAN single point with band energies, 3 runs (20 atoms): from 13 s (60 k-points, bands at 24 k-points) to 23 s (60 k-points, bands at 70 k-points) on 16 vCPUs (AMD EPYC), summing to 52 s.", "r²SCAN single point with band energies, 2 runs (20 atoms): 33 s (60 k-points, bands at 6 k-points) and 35 s (72 k-points, bands at 11 k-points) on 4 vCPUs (Intel Xeon).", "r²SCAN single point with Berry-phase polarisation, 21 runs (20 atoms): from 9 s (150 k-points) to 24 s (144 k-points) on 16 vCPUs, summing to 5.5 min.", "Together these used 2.1 vCPU-hours."]}}